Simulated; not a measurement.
{"series": "Pairs of Sc on a site of Ga with a defect between the sites in wurtzite GaN, at the charge +1", "what_changes": "the partner", "about": "These values are gathered from the members' own records, and the series may have further members that aren't given here. A pair of members is compared in the methods that have both. The methods disagree on it if two put it in opposite orders, each by more than any stated margin, and it's otherwise too close to tell if one is within that margin. Signs are counted likewise. A percentage is null where the mean size is within the margin. Agreement between methods doesn't show that they're right.", "quantities": [{"quantity": "the relaxation volume with the Fermi level tied to the conduction band's edge, in Å³", "methods_and_checks": ["Plane-wave PAW DFT, from supercells' stresses, with each method on its own lattice. Against measurements, and as a share of their mean size, HSE06 missed the volumes of 12 dopants in Si, Ge, GaAs and diamond by 20% on average, the pressure shifts of 16 levels in Si, Ge, GaAs and InP by 19%, and the traceless dipoles of 6 defects in Si and diamond by 26%, with every clear sign right. Most of those levels' shifts are largely the band's own. No other host was checked, and so no oxide or nitride."], "members": [{"member": "an interstitial H", "HSE06": 14.7, "DD-r²SCAN": 14.6, "r²SCAN": 14.6}, {"member": "an interstitial N", "HSE06": 23.5, "DD-r²SCAN": 23.2, "r²SCAN": 23.2}], "agreement": {"margin": 0.7, "all methods": {"on_each_member's_sign": {"agree": 2, "disagree": 0}, "on_each_pair's_order": {"agree": 1, "disagree": 0}}, "DD-r²SCAN against HSE06": {"on_each_member's_sign": {"agree": 2, "disagree": 0}, "on_each_pair's_order": {"agree": 1, "disagree": 0}, "mean_difference": -0.2, "mean_absolute_difference_as_percent_of_the_mean_size": 1.0, "mean_absolute_difference_in_changes_between_members_as_percent_of_their_mean_size": 2.3}, "r²SCAN against HSE06": {"on_each_member's_sign": {"agree": 2, "disagree": 0}, "on_each_pair's_order": {"agree": 1, "disagree": 0}, "mean_difference": -0.2, "mean_absolute_difference_as_percent_of_the_mean_size": 1.0, "mean_absolute_difference_in_changes_between_members_as_percent_of_their_mean_size": 2.3}}}]}